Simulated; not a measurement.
{"reaction": "SiHCl2OH + H2O → SiHCl(OH)2 + HCl", "what": "Protolysis in the gas: the OH of H2O takes the place of Cl on Si, and that leaves with its H.", "about": "One reaction of two uncharged molecules in the gas. The first is a precursor for atomic layer or chemical vapour deposition, a fragment of one or the product of its earlier exchanges, and the other a co-reactant, etchant, by-product or radical that it may meet. Such reactions run where doses overlap, and are only analogues of those on a surface. The reaction was listed by rule, so the same pair may react faster in another way, and its molecules may never have been made. Each is taken as a monomer, though some, such as BH3 and many of Al's, dimerise. Formulas show which atoms are joined, and no multiple bonds.", "method": {"program": "PySCF 2.15.1, in Gaussian basis sets with density fitting. Elements beyond Kr have scalar-relativistic core potentials, and lighter ones no relativity.", "search": "The learned potential OrbMol-v2 searched each molecule's shapes, conformers and spins. It sought the path from random guesses with the bonds half made, and by drawing the free molecules together, and followed each saddle down on both sides. Isomers of one complex are taken to interconvert freely.", "structures": "The lowest few forms of each molecule and the lowest path's saddles were relaxed in ωB97X-D3(BJ), in def2-TZVP with def2-SVP on C and H. So were that path's intermediates, and the reactants' complex and the deepest one where the potential binds them by over 34 kJ/mol, in one whole spin. That functional also gave the harmonic vibrations (by finite differences), the dipoles, the Mayer bond orders and the Hirshfeld charges, whose free atoms are spherical, spin-restricted Hartree–Fock ones.", "energies": "Single points on those structures in def2-TZVPD, with no counterpoise correction. ωB97M-V is the main method, and each molecule has the spin that is lowest in it. Open shells are unrestricted, and so is a singlet saddle, pair's complex or molecule with a partly filled d shell, where ωB97X-D3(BJ) finds that lower. Those states were tested for stability only in that functional, from which the others start. The d⁰ molecules of Cr, Ru and Os were tested too, unless a doubt says otherwise, but are taken as open shells only where all four functionals prefer that by 8 kJ/mol or more, since exact exchange favours it. Other singlet molecules are restricted and untested. r²SCAN has no exact exchange, and usually puts barriers too low. Spin–orbit coupling is left out, but for the levels of free O, OH and halogen atoms, which are from separate first-order PBE0 runs in our DFT code.", "CCSD(T)": "On restricted Hartree–Fock orbitals with a frozen core, in def2-TZVPP, plus MP2's change on going to def2-QZVPP. It isn't extrapolated to a complete basis. Transition metals' outer s and p shells, and the d shells of Ga to Br and In to I, are correlated in these valence bases with no counterpoise correction, which overbinds their saddles and complexes (by up to 26 kJ/mol, or 39%, in a few tests in MP2).", "thermal_terms": "Ideal gases at 1 bar, of rigid rotors with unscaled harmonic vibrations, each in one conformer. The entropy of modes under about 100 cm⁻¹ is damped by Grimme's formula. All the methods share these terms.", "rates": "Transition-state theory from the free reactants over each saddle, with Eckart's tunnelling. That is in series with their meeting, as hard spheres 5 Å across, and with the products' parting, by detailed balance with such a meeting (or for a single product, with its falling apart at kT/h). They're forward rates, in the limit of high pressure, with any complex in a steady state. An error of 10 kJ/mol changes one eightfold at 300 °C. The shared entropies' error can be tenfold too, and isn't in the spread."}, "known_errors": ["Against measurements on small molecules, ωB97M-V missed three of our five marks. Its reaction enthalpies are off by 7 kJ/mol on average (8%) in 27 cases with no transition metal, which passed, and by 20 (24%) in 14 with one, which missed. Its 16 rates of abstraction are off threefold on average, which passed. Its 12 other rates are off twentyfold, and their changes between like cases by 106%, which missed. The worst are its only two of transition metals: Ti(NMe2)4 with NH3 is ten million times too slow, for no known reason, and Fe(CO)4 with H2, which changes spin, 20,000 times too fast. Its 20 activation energies are off by 7 kJ/mol (42%), which missed. In that order CCSD(T), which lacks that Ti case, is off by 6%, 16%, elevenfold, eightfold and 21%. Four more cases have no calculated rate. Nearly all the rates are of silanes and germanes, and none is of Mo, W, Ru, Rh or Ir, nor of an exchange between centres, a silylation, an addition to an oxo or a transfer of O.", "In 47 random cases with a rate, most of them small, a separate search from other random starts gave one over ten times higher in 1 (2%), by 300,000 times, and over ten times lower in 2.", "DFT refines only the potential's lowest saddle for a stage, unless that fails. "], "molecules": {"SiHCl2OH": {"spin": "singlet", "reacting_bonds": ["Si–Cl 2.04 Å, order 1.18"], "charges_e": ["Si +0.41"], "dipole_D": 1.05, "symmetry_number": 1}, "H2O": {"spin": "singlet", "reacting_bonds": ["H–O 0.96 Å, order 1.00"], "dipole_D": 2.05, "symmetry_number": 2}, "SiHCl(OH)2": {"spin": "singlet", "reacting_bonds": ["Si–O 1.63 Å, order 1.24"], "charges_e": ["Si +0.47"], "dipole_D": 1.44, "symmetry_number": 1}, "HCl": {"spin": "singlet", "reacting_bonds": ["H–Cl 1.28 Å, order 0.99"], "dipole_D": 1.26, "symmetry_number": 1}}, "reaction_enthalpy_at_298_K_kJ_mol": {"ωB97M-V": -15.6, "PW6B95-D3(BJ)": -13.7, "PBE0-D3(BJ)": -9.9, "r²SCAN-D4": -15.2, "CCSD(T)": -17.4, "range": "7.5 kJ/mol, 52% of their mean size", "signs": "agree"}, "of_which_zero_point_kJ_mol": -5.6, "reaction_entropy_at_298_K_J_mol_K": 1.6, "ωB97M-V_reaction_free_energy_at_1_bar_kJ_mol": {"100 °C": -16.2, "200 °C": -16.5, "300 °C": -16.9, "400 °C": -17.4}, "paths": [{"whole_spin": "singlet", "tries": 264, "path": "The lowest found. A lower one may exist.", "stages": [{"saddle_between": "the reactants' complex and the products' complex, by descents in DFT", "imaginary_mode_cm-1": "190i", "enthalpy_over_the_free_reactants_at_298_K_kJ_mol": {"ωB97M-V": 49.5, "PW6B95-D3(BJ)": 50.9, "PBE0-D3(BJ)": 47.2, "r²SCAN-D4": 43.4, "CCSD(T)": 58.0, "range": "14.6 kJ/mol, 29% of their mean size", "signs": "agree"}, "of_which_zero_point_kJ_mol": 8.3, "entropy_at_298_K_J_mol_K": -161.6, "parting": ["Si–Cl 2.56 Å, order 0.52", "H–O 1.04 Å, order 0.73"], "forming": ["Si–O 1.80 Å, order 0.77", "H–Cl 1.85 Å, order 0.27"], "charge_on_the_first_reactants_atoms_e": -0.26, "structure_Å": "O 0.00 0.00 0.00; H 0.63 -0.58 -0.45; Si -0.30 1.36 -0.84; H 0.64 2.46 -1.04; Cl 0.98 0.23 -2.75; Cl -1.77 2.20 0.37; O -1.42 1.19 -2.23; H -2.33 0.88 -2.05; H -0.83 0.61 -2.86"}], "lowest_complexes_found": [{"what": "the reactants' complex", "enthalpy_over_the_free_reactants_at_298_K_kJ_mol": {"ωB97M-V": -29.1, "PW6B95-D3(BJ)": -27.5, "PBE0-D3(BJ)": -30.1, "r²SCAN-D4": -31.0, "range": "3.5 kJ/mol, 12% of their mean size", "signs": "agree"}, "entropy_at_298_K_J_mol_K": -125.3, "parting": ["Si–Cl 2.05 Å, order 1.14", "H–O 0.97 Å, order 0.98"], "forming": ["Si–O 3.39 Å, order 0.05", "H–Cl 3.12 Å, order 0.00"], "charge_on_the_first_reactants_atoms_e": -0.1}]}], "rates": {"°C": [100, 200, 300, 400], "log10_rate_constant_cm3_per_molecule_and_s": {"ωB97M-V": [-21.8, -20.1, -19.1, -18.3], "PW6B95-D3(BJ)": [-22.0, -20.3, -19.2, -18.4], "PBE0-D3(BJ)": [-21.5, -19.9, -18.9, -18.1], "r²SCAN-D4": [-20.9, -19.5, -18.5, -17.8], "CCSD(T)": [-23.0, -21.1, -19.8, -18.9], "range": [2.1, 1.6, 1.3, 1.1]}, "ωB97M-V_log10_chance_per_collision": [-12.5, -10.9, -9.9, -9.1], "ωB97M-V_limited_at_300_°C_by": "a saddle", "ωB97M-V_tunnelling_factor_at_the_highest_saddle": [1.0, 1.0, 1.0, 1.0]}, "doubts": ["Some of these results are doubtful; see the notes after them."], "notes_on_the_results": {"doubts": ["On the potential the singlet saddle's descent towards the reactants stops in a strained form, about 41 kJ/mol over them. The way between the two wasn't sought, so the barrier may be higher."]}, "run_times": ["search over shapes, conformers and spins, with the learned potential OrbMol-v2, 4 runs (2 to 7 atoms): 10 to 29 s each on 4 vCPUs (AMD EPYC, Intel Xeon).", "ωB97X-D3(BJ) relaxations and vibrations, and single points in four functionals, in PySCF, 2 runs (6 to 7 atoms): 122 to 139 s each on 8 vCPUs (AMD EPYC, Intel Xeon).", "ωB97X-D3(BJ) relaxations and vibrations, and single points in four functionals, in PySCF, 2 runs (2 to 3 atoms): 8 to 18 s each on 4 vCPUs (AMD EPYC).", "search for a reaction's path, with the learned potential OrbMol-v2, 2 runs (9 atoms): 238 to 345 s each on 16 vCPUs (AMD EPYC).", "ωB97X-D3(BJ) saddle search and vibrations, and single points in four functionals, in PySCF (9 atoms): 667 s on 8 vCPUs (Intel Xeon).", "ωB97X-D3(BJ) relaxation of a complex, its vibrations, and single points in four functionals, in PySCF (9 atoms): 268 s on 8 vCPUs (AMD EPYC).", "CCSD(T) in a triple-zeta basis, and MP2 in that and a quadruple-zeta one, in PySCF, 3 runs (6 to 9 atoms): 55 to 307 s each on 8 vCPUs (AMD EPYC).", "CCSD(T) in a triple-zeta basis, and MP2 in that and a quadruple-zeta one, in PySCF, 2 runs (2 to 3 atoms): 4 to 5 s each on 4 vCPUs (AMD EPYC)."]}